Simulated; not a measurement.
{"material": "Fd-3m TiW(110) [bcc (110)] on P2₁/m ZrSe₃(001)", "family": "metals on semiconductors and insulators", "design": {"substrate": "ZrSe3", "film": "TiW", "fit": 1}, "method": "One abrupt interface between two stoichiometric slabs in vacuum, at 0 K, with the film strained to the substrate. Indices are on the axes of each space group's standard setting. Each crystal was relaxed beforehand in r²SCAN+rVV10 in VASP. The learned potential PET-MAD ranked its faces and endings, and with D3 chose the arrangement, and but for magnetic metals and some other magnets set the film's thinning and inner displacements and each slab's far face, which DFT holds as they are. r²SCAN+rVV10 in our DFT code (PAW, 480 eV, dipole correction) relaxed up to 6 Å on each side of the interface, and the same atoms of each slab alone, for up to three pairs of endings. The values are those of the pair with the highest work of separation less the cost of its two cuts, which is the potential's less what the bare slabs gain in DFT. Band edges are those of the unstrained bulk crystals in HSE06, plus any spin–orbit shift from r²SCAN in VASP, lined up by the atoms' potentials in each slab's middle, and followed to the interface along any field there.", "check_against_measurements": {"summary": "The barriers were compared with published measurements on 249 pairs, whatever face was measured and with a pair's two barriers related by its measured gap, and were 0.45 eV off for electrons and 0.53 for holes (root mean square), with the largest misses on wide gaps. Their differences between two substrates under one metal beat predicting none, though for electrons only narrowly without the gaps of over 5 eV, but those between two metals on one substrate didn't: they were 0.44 eV off against 0.38, though 70% of those measured at 0.2 eV or more had the right sign. The works were compared with those of 62 pairs, mostly from liquid drops on ceramics or glass and then raised by 28% (the median by which the solid metals' calculated surface energies exceed their liquids' measured surface tensions), and were 0.76 J/m² too high on average, most of all on nitrides, SiC and diamond, and their differences were worse than predicting none (1.04 against 0.54 J/m²). The dipole is unchecked. Where two metals' barriers were calculated to differ by 0.65 eV or more, the measured difference was typically a third of that, so a ranking of metals is the calculation's, and may not hold in real contacts. The 25 electron barriers that were calculated at 0.6 eV or less, with 1.5 eV or more for holes, were 0.5 eV too low on average. About a fifth of the library was added after this comparison: most of its magnets, ordered alloys and semimetals, every crystal of over 24 atoms, and those with Pr, Nd or a noble gas. Eleven electron barriers with those metals, seven of them Cr's, were then 0.77 eV off, or 0.43 without Cr on BN, which was 2.2 eV too low. Three more were stopped unfinished.", "properties": {"electron barrier": {"bar": "missed, with an error in a change of substrate of 0.63 eV, against a bar of 0.40 and 1.31 for predicting no change", "least_change_taken_as_resolved": "0.65 eV"}, "hole barrier": {"bar": "missed, with an error in a change of substrate of 0.80 eV, against a bar of 0.40 and 1.71 for predicting no change", "least_change_taken_as_resolved": "0.8 eV"}}, "failed": {"a barrier's change between two metals on one substrate": "an error of 0.44 eV, against a bar of 0.40 and 0.38 for predicting no change", "work of separation": "an error in a change of 1.04 J/m², against a bar of 0.45 and 0.54 for predicting no change"}}, "known_limit": "Against measurements of liquid metals on crystals with a gap, this method's works of separation did worse than predicting no change. They are those of ideal, clean faces, and can be many times the measured ones, above all on diamond, SiC and nitrides.", "warnings": ["TiW is a small ordered cell, which stands for a crystal whose mixed atoms are usually disordered.", "Nothing tests how far the two crystals would react in time, or whether this interface could be grown. Other faces, endings or oxygen contents can give very different values."], "caution": "Some of these results are doubtful; see the notes after them.", "substrate": {"formula": "ZrSe3", "space_group": "P2_1/m", "lattice_lengths_A": [5.418, 3.761, 9.544], "face": "(001)", "cells_in_the_ending": 1, "outer_planes_before_relaxing": "Se₂, Zr at 1.7 Å, Se at 2.6 Å", "on_the_relaxed_bare_face": "each element's outermost atom lies at a depth of 0.0 Å for Se and 1.6 Å for Zr", "hse06_gap_eV": 0.95, "r2scan_rvv10_gap_without_spin_orbit_coupling_eV": 0.56, "spin_orbit_coupling_included": true, "bare_ionisation_energy_eV": 5.7, "bare_electron_affinity_eV": 4.75}, "film": {"formula": "TiW", "space_group": "Fd-3m", "lattice_lengths_A": [6.341, 6.341, 6.341], "face": "(110)", "cells_in_the_ending": 1, "outer_planes_before_relaxing": "Ti₂W₂, Ti₂W₂ at 2.2 Å", "on_the_relaxed_bare_face": "each element's outermost atom lies at a depth of 0.0 Å for Ti and 0.2 Å for W", "note": "The lattice lengths are the unstrained crystal's, and the bare levels the strained film's.", "bare_work_function_eV": 4.6}, "fit": "2 cells of TiW(110) on 3 of ZrSe₃(001), with [001] along [1-10], in 61.1 Å² and 120 atoms; the film is strained by +4.6% and +2.7% in the plane and −4.1% along its normal", "values": {"electron_barrier_eV": 0.03, "hole_barrier_eV": 0.91, "work_of_separation_J_per_m2": 3.2, "shortest_distance_across_A": 2.43, "interface_dipole_eV": -0.18}, "standard_errors": {"electron_barrier_eV": 0.2, "hole_barrier_eV": 0.2, "interface_dipole_eV": 0.2}, "definitions": {"electron_barrier_eV": "The substrate's conduction edge less the Fermi level.", "hole_barrier_eV": "The Fermi level less the substrate's valence edge.", "work_of_separation_J_per_m2": "The energy to part the interface into two relaxed slabs, with the film still strained.", "shortest_distance_across_A": "The shortest distance between an atom of the substrate and one of the film.", "interface_dipole_eV": "How far joining raises the film's levels against the substrate's, from where a common vacuum level puts them.", "standard_errors": "Rough allowances for tied endings, a field in a slab, charge in r²SCAN's bands or a semimetal's gap on the k-mesh. They aren't statistical, and leave out the method's own error."}, "search": ["the learned potential PET-MAD, with D3's dispersion, relaxed 32 placings, and has a work of separation of 3.55 J/m² for this one", "ZrSe₃ ends, before relaxing and in one cell of its face, in Se₂, Zr at 1.7 Å, Se at 2.6 Å", "TiW ends, before relaxing and in one cell of its face, in Ti₂W₂, Ti₂W₂ at 2.2 Å", "TiW's indices are on its ordered cell's axes, and its (110) is the (110) face of its parent bcc"], "other_endings": [], "bonding": "shortest distance across 2.43 Å (Ti–Se, the film's atom first); contacts within 1.17 times their covalent radii and 0.7 Å of both atoms' shortest: Ti–Se 16.4 per nm² at 2.43–2.88 Å, W–Se 16.4 per nm² at 2.52–2.77 Å", "structure": {"cell_A": [[3.761, 5.418, 0.0], [-7.522, 5.418, 0.0], [0.0, 0.0, 51.2]], "symbols": "Se Se Zr Se Se Zr Se Se Se Se Zr Se Se Zr Se Se Se Se Zr Se Se Zr Se Se Se Se Zr Se Se Zr Se Se Se Se Zr Se Se Zr Se Se Se Se Zr Se Se Zr Se Se Se Se Zr Se Se Zr Se Se Se Se Zr Se Se Zr Se Se Se Se Zr Se Se Zr Se Se Ti Ti W W Ti Ti W W Ti Ti W W Ti Ti W W Ti Ti W W Ti Ti W W Ti Ti W W Ti Ti W W Ti Ti W W Ti Ti W W Ti Ti W W Ti Ti W W", "substrate_atoms": 72, "positions_from_the_learned_potential_A": [[-6.58, 5.23, 6.54], [-2.83, 7.57, 6.57], [-0.94, 6.4, 8.19], [-4.7, 3.69, 9.17], [-2.82, 6.4, 10.17], [-2.82, 9.11, 11.16], [-0.94, 7.91, 12.76], [-4.7, 4.84, 12.82], [-2.82, 6.47, 16.0], [-2.82, 8.83, 16.05], [-0.94, 7.63, 17.66], [-4.7, 4.92, 18.63], [-2.82, 7.63, 19.65], [-6.58, 4.92, 20.62], [-4.7, 3.72, 22.22], [-0.94, 6.08, 22.28], [-2.82, 7.71, 25.46], [-2.82, 10.06, 25.52], [-4.7, 3.45, 27.12], [-0.87, 6.15, 28.16], [-2.81, 8.81, 29.1], [-2.84, 6.15, 29.95], [-2.37, 4.7, 32.06], [-0.65, 7.38, 31.83], [0.94, 5.23, 6.54], [0.93, 2.16, 6.57], [-4.7, 6.4, 8.19], [-4.7, 9.11, 9.17], [-6.58, 6.4, 10.17], [0.94, 3.69, 11.16], [-4.7, 7.91, 12.76], [2.82, 4.84, 12.82], [-6.58, 6.47, 16.0], [0.94, 3.41, 16.05], [-4.7, 7.63, 17.66], [2.82, 4.92, 18.63], [0.94, 2.21, 19.65], [0.94, 4.92, 20.62], [-4.7, 9.14, 22.22], [-4.7, 6.08, 22.28], [0.94, 2.29, 25.46], [0.94, 4.64, 25.52], [-4.7, 8.86, 27.12], [-4.77, 6.13, 28.13], [0.94, 3.41, 29.16], [-6.68, 5.98, 30.08], [-3.13, 9.57, 32.08], [-4.83, 6.85, 31.83], [-2.82, 5.23, 6.54], [-2.83, 2.16, 6.57], [-0.94, 0.98, 8.19], [-0.94, 3.69, 9.17], [0.94, 6.4, 10.17], [-2.82, 3.69, 11.16], [-0.94, 2.49, 12.76], [-0.94, 4.84, 12.82], [0.94, 6.47, 16.0], [-2.82, 3.41, 16.05], [-0.94, 2.21, 17.66], [-0.94, 4.92, 18.63], [-2.82, 2.21, 19.65], [-2.82, 4.92, 20.62], [-0.94, 3.72, 22.22], [2.82, 6.08, 22.28], [-2.82, 2.29, 25.46], [-2.82, 4.64, 25.52], [-0.94, 3.45, 27.12], [-0.96, 0.75, 28.12], [-2.82, 3.45, 29.13], [1.02, 6.08, 30.1], [1.02, 4.41, 32.23], [-0.83, 1.69, 32.06], [1.02, 4.46, 44.65], [-1.85, 4.4, 44.66], [0.07, 7.15, 44.52], [-0.9, 1.7, 44.51], [-2.78, 3.06, 42.49], [1.94, 5.8, 42.49], [0.05, 3.06, 42.54], [-0.88, 5.79, 42.54], [0.99, 4.43, 40.34], [-1.83, 4.44, 40.34], [0.05, 7.13, 40.34], [-0.89, 1.73, 40.34], [-2.79, 3.07, 38.18], [1.94, 5.8, 38.2], [0.04, 3.06, 38.23], [-0.89, 5.81, 38.19], [0.99, 4.43, 36.12], [-1.85, 4.42, 36.02], [0.04, 7.14, 36.0], [-0.9, 1.72, 36.11], [-2.78, 2.99, 33.73], [1.98, 5.79, 34.02], [0.02, 3.07, 34.09], [-0.83, 5.72, 33.84], [-2.74, 7.17, 44.65], [-5.61, 7.11, 44.66], [-3.69, 9.85, 44.52], [-4.66, 4.4, 44.51], [-6.54, 5.77, 42.49], [-1.82, 8.51, 42.49], [-3.71, 5.77, 42.54], [-4.64, 8.5, 42.54], [-2.77, 7.14, 40.34], [-5.59, 7.15, 40.34], [-3.71, 9.84, 40.34], [-4.65, 4.44, 40.34], [-6.53, 5.77, 38.18], [-1.83, 8.5, 38.15], [-3.72, 5.77, 38.18], [-4.63, 8.5, 38.19], [-2.77, 7.13, 36.01], [-5.58, 7.15, 36.02], [-3.69, 9.84, 36.0], [-4.64, 4.44, 35.96], [-6.47, 5.89, 33.74], [-1.82, 8.44, 33.83], [-3.68, 5.83, 33.95], [-4.7, 8.56, 33.83]], "relaxed_positions_A": [[-6.58, 5.23, 6.54], [-2.83, 7.57, 6.57], [-0.94, 6.4, 8.19], [-4.7, 3.69, 9.17], [-2.82, 6.4, 10.17], [-2.82, 9.11, 11.16], [-0.94, 7.91, 12.76], [-4.7, 4.84, 12.82], [-2.82, 6.47, 16.0], [-2.82, 8.83, 16.05], [-0.94, 7.63, 17.66], [-4.7, 4.92, 18.63], [-2.82, 7.63, 19.65], [-6.58, 4.92, 20.62], [-4.7, 3.72, 22.22], [-0.94, 6.08, 22.28], [-2.82, 7.71, 25.46], [-2.82, 10.06, 25.52], [-4.7, 3.45, 27.12], [-0.87, 6.15, 28.15], [-2.81, 8.82, 29.1], [-2.85, 6.17, 29.94], [-2.39, 4.72, 32.09], [-0.7, 7.45, 31.81], [0.94, 5.23, 6.54], [0.93, 2.16, 6.57], [-4.7, 6.4, 8.19], [-4.7, 9.11, 9.17], [-6.58, 6.4, 10.17], [0.94, 3.69, 11.16], [-4.7, 7.91, 12.76], [2.82, 4.84, 12.82], [-6.58, 6.47, 16.0], [0.94, 3.41, 16.05], [-4.7, 7.63, 17.66], [2.82, 4.92, 18.63], [0.94, 2.21, 19.65], [0.94, 4.92, 20.62], [-4.7, 9.14, 22.22], [-4.7, 6.08, 22.28], [0.94, 2.29, 25.46], [0.94, 4.64, 25.52], [-4.7, 8.86, 27.12], [-4.78, 6.13, 28.13], [0.93, 3.41, 29.15], [-6.74, 6.01, 30.09], [-3.17, 9.62, 32.1], [-4.82, 6.87, 31.8], [-2.82, 5.23, 6.54], [-2.83, 2.16, 6.57], [-0.94, 0.98, 8.19], [-0.94, 3.69, 9.17], [0.94, 6.4, 10.17], [-2.82, 3.69, 11.16], [-0.94, 2.49, 12.76], [-0.94, 4.84, 12.82], [0.94, 6.47, 16.0], [-2.82, 3.41, 16.05], [-0.94, 2.21, 17.66], [-0.94, 4.92, 18.63], [-2.82, 2.21, 19.65], [-2.82, 4.92, 20.62], [-0.94, 3.72, 22.22], [2.82, 6.08, 22.28], [-2.82, 2.29, 25.46], [-2.82, 4.64, 25.52], [-0.94, 3.45, 27.12], [-0.98, 0.75, 28.1], [-2.82, 3.45, 29.13], [1.03, 6.12, 30.13], [0.99, 4.44, 32.24], [-0.84, 1.74, 32.03], [1.02, 4.45, 44.64], [-1.84, 4.39, 44.65], [0.08, 7.14, 44.5], [-0.89, 1.69, 44.5], [-2.77, 3.05, 42.48], [1.95, 5.8, 42.48], [0.05, 3.06, 42.52], [-0.88, 5.79, 42.52], [0.99, 4.42, 40.33], [-1.82, 4.43, 40.33], [0.05, 7.13, 40.33], [-0.88, 1.73, 40.33], [-2.79, 3.08, 38.18], [1.94, 5.8, 38.19], [0.05, 3.06, 38.23], [-0.88, 5.81, 38.19], [1.0, 4.44, 36.12], [-1.83, 4.43, 36.02], [0.05, 7.13, 36.0], [-0.89, 1.73, 36.11], [-2.81, 2.98, 33.74], [1.99, 5.81, 34.01], [0.02, 3.09, 34.14], [-0.83, 5.76, 33.86], [-2.74, 7.16, 44.64], [-5.6, 7.1, 44.65], [-3.68, 9.85, 44.5], [-4.65, 4.4, 44.5], [-6.53, 5.76, 42.48], [-1.81, 8.5, 42.48], [-3.71, 5.77, 42.52], [-4.64, 8.5, 42.52], [-2.77, 7.13, 40.33], [-5.58, 7.14, 40.33], [-3.71, 9.83, 40.33], [-4.64, 4.44, 40.33], [-6.51, 5.76, 38.17], [-1.81, 8.51, 38.13], [-3.71, 5.77, 38.17], [-4.62, 8.51, 38.19], [-2.76, 7.14, 36.06], [-5.58, 7.18, 36.03], [-3.69, 9.86, 36.0], [-4.63, 4.47, 35.97], [-6.44, 5.92, 33.77], [-1.85, 8.44, 33.84], [-3.69, 5.9, 33.98], [-4.69, 8.57, 33.86]], "largest_force_eV_per_A": 0.019}, "notes_on_the_results": {"warnings": ["The Fermi level has reached r²SCAN's own conduction band, whose carriers hold it back, so the barriers are less sure. The edges are read just behind the relaxed atoms.", "The joined cell has rearranged, moving an atom of Se in ZrSe₃ by 2.3 Å, and another search could end elsewhere.", "The crystals have begun to react or mix, and the values include that. These atoms have lost at least half of their shortest bonds to their own crystal, and are bonded to the other: 5 Se of ZrSe₃ (from Se to Ti) and 1 Se of ZrSe₃ (from Se to W)."]}, "run_times": ["structure search with the learned potential PET-MAD and D3 (120 atoms): 264 s on 16 vCPUs (AMD EPYC).", "r²SCAN+rVV10 potentials and edges of a bulk crystal in our DFT code (8 atoms): 10 s on 16 vCPUs (AMD EPYC).", "HSE06 band edges of a bulk crystal in our DFT code (8 atoms): 9 s on 16 vCPUs (AMD EPYC).", "r²SCAN+rVV10 relaxation of a slab in our DFT code, 3 runs (48 to 120 atoms): 117 to 805 s each on 16 vCPUs (AMD EPYC, Intel Xeon).", "r²SCAN+rVV10 single point of a slab in our DFT code (120 atoms): 330 s on 60 vCPUs (Intel Xeon).", "r²SCAN+rVV10 single point of a slab in our DFT code, 2 runs (48 to 72 atoms): 89 to 108 s each on 16 vCPUs (AMD EPYC)."]}